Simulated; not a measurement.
{"formula": "Sr2SnTe2S2", "space_group": "P2_1/m", "property": "infrared spectrum", "method": {"name": "r²SCAN+rVV10, from the harmonic vibrations at Γ and the Born charges, with the response to a field in r²SCAN", "program": "dft", "known_error": "In our tests of r²SCAN on 200 measured infrared and Raman lines of 41 crystals, half of the frequencies were within 1.6% and nine in ten within 7%, soft ones worst, but no intensity was compared with a measurement."}, "notes": ["By symmetry, the optical modes are 13Ag + 8Bg, seen in Raman spectra alone; and 7Au + 11Bu, seen in infrared spectra alone.", "Only a few kinds of bond are examined in naming a mode's motion, so it may also stretch others.", "The lines are at their harmonic, transverse frequencies, and a negative one is imaginary. Stability away from Γ wasn't calculated. Intensities are areas, averaged over directions and for a mole of the formula as it's written. A relative one has the largest as 100, and is null where symmetry forbids the line. Brackets give the direction of the field that is absorbed. Only the main shares of the kinetic energy are given.", "The values leave out spin–orbit coupling.", "The remaining notes are on the crystal's structure and ground state.", "Without spin–orbit coupling, a narrow gap in r²SCAN+rVV10 of a compound of Sb, Te, Hg or Tl can be too wide as well as too narrow."], "caution": "Some of these results are doubtful; see the notes after them.", "structure": {"cell": {"a": 7.359, "b": 6.994, "c": 8.563, "beta": 106.45}, "sites": [["Sr", "2e", 0.2117, 0.25, 0.0574], ["Sr", "2e", 0.1758, 0.25, 0.5411], ["Sn", "2e", 0.7519, 0.25, 0.1825], ["Te", "2e", 0.5975, 0.25, 0.4313], ["Te", "2e", 0.5726, 0.25, 0.8619], ["S", "4f", 0.012, 0.4976, 0.7614]], "relaxed_in": "r²SCAN+rVV10", "starting_structure": "a guess, made by putting other elements into a known structure and scaling its cell"}, "values": {"infrared_active_lines": 18, "strongest_line_cm-1": null, "as_calculated_for_the_unstable_structure": {"strongest_line_cm-1": 320, "its_intensity_km_per_mol": 262, "total_intensity_km_per_mol": 1673, "highest_polar_longitudinal_frequency_cm-1": 361, "lines": [{"frequency_cm-1": -20, "symmetry": "Au (∥ b)", "relative_intensity": 25, "raman_active": false, "kinetic_energy": "Te 58%, Sr 29%"}, {"frequency_cm-1": 28, "symmetry": "Bg", "relative_intensity": null, "raman_active": true, "kinetic_energy": "Te 84%"}, {"frequency_cm-1": 35, "symmetry": "Au (∥ b)", "relative_intensity": 2, "raman_active": false, "kinetic_energy": "Te 91%"}, {"frequency_cm-1": 48, "symmetry": "Bg", "relative_intensity": null, "raman_active": true, "kinetic_energy": "Te 63%, Sn 16%, Sr 16%"}, {"frequency_cm-1": 53, "symmetry": "Ag", "relative_intensity": null, "raman_active": true, "kinetic_energy": "Te 78%"}, {"frequency_cm-1": 56, "symmetry": "Bu (⊥ b)", "relative_intensity": 2, "raman_active": false, "kinetic_energy": "Te 64%, Sr 29%"}, {"frequency_cm-1": 57, "symmetry": "Ag", "relative_intensity": null, "raman_active": true, "kinetic_energy": "Te 60%, Sn 29%"}, {"frequency_cm-1": 63, "symmetry": "Bg", "relative_intensity": null, "raman_active": true, "kinetic_energy": "Te 45%, Sn 37%"}, {"frequency_cm-1": 64, "symmetry": "Ag", "relative_intensity": null, "raman_active": true, "kinetic_energy": "Sn 41%, Te 27%, Sr 24%"}, {"frequency_cm-1": 69, "symmetry": "Au (∥ b)", "relative_intensity": 0, "raman_active": false, "kinetic_energy": "Sr 97%"}, {"frequency_cm-1": 71, "symmetry": "Ag", "relative_intensity": null, "raman_active": true, "kinetic_energy": "Te 95%"}, {"frequency_cm-1": 74, "symmetry": "Bu (⊥ b)", "relative_intensity": 3, "raman_active": false, "kinetic_energy": "Sr 56%, Te 35%"}, {"frequency_cm-1": 75, "symmetry": "Bg", "relative_intensity": null, "raman_active": true, "kinetic_energy": "Sr 82%"}, {"frequency_cm-1": 78, "symmetry": "Bu (⊥ b)", "relative_intensity": 29, "raman_active": false, "kinetic_energy": "Te 74%"}, {"frequency_cm-1": 83, "symmetry": "Ag", "relative_intensity": null, "raman_active": true, "kinetic_energy": "Sr 87%"}, {"frequency_cm-1": 84, "symmetry": "Au (∥ b)", "relative_intensity": 6, "raman_active": false, "kinetic_energy": "Sn 56%, Sr 25%"}, {"frequency_cm-1": 98, "symmetry": "Ag", "relative_intensity": null, "raman_active": true, "kinetic_energy": "Sr 90%"}, {"frequency_cm-1": 100, "symmetry": "Bu (⊥ b)", "relative_intensity": 26, "raman_active": false, "kinetic_energy": "Sr 57%, Sn 24%"}, {"frequency_cm-1": 100, "symmetry": "Ag", "relative_intensity": null, "raman_active": true, "kinetic_energy": "Sr 87%"}, {"frequency_cm-1": 101, "symmetry": "Bu (⊥ b)", "relative_intensity": 22, "raman_active": false, "kinetic_energy": "Sr 73%, Te 19%"}, {"frequency_cm-1": 105, "symmetry": "Bg", "relative_intensity": null, "raman_active": true, "kinetic_energy": "Sr 82%"}, {"frequency_cm-1": 122, "symmetry": "Ag", "relative_intensity": null, "raman_active": true, "kinetic_energy": "Sr 75%"}, {"frequency_cm-1": 136, "symmetry": "Bu (⊥ b)", "relative_intensity": 36, "raman_active": false, "kinetic_energy": "Sr 86%"}, {"frequency_cm-1": 152, "symmetry": "Au (∥ b)", "relative_intensity": 12, "raman_active": false, "kinetic_energy": "S 98%"}, {"frequency_cm-1": 157, "symmetry": "Bg", "relative_intensity": null, "raman_active": true, "kinetic_energy": "S 98%"}, {"frequency_cm-1": 165, "symmetry": "Au (∥ b)", "relative_intensity": 64, "raman_active": false, "kinetic_energy": "S 88%"}, {"frequency_cm-1": 173, "symmetry": "Ag", "relative_intensity": null, "raman_active": true, "kinetic_energy": "Te 62%, Sn 20%, S 15%"}, {"frequency_cm-1": 178, "symmetry": "Bu (⊥ b)", "relative_intensity": 1, "raman_active": false, "kinetic_energy": "Te 59%, Sn 23%"}, {"frequency_cm-1": 181, "symmetry": "Bg", "relative_intensity": null, "raman_active": true, "kinetic_energy": "S 94%"}, {"frequency_cm-1": 184, "symmetry": "Bu (⊥ b)", "relative_intensity": 97, "raman_active": false, "kinetic_energy": "S 79%"}, {"frequency_cm-1": 209, "symmetry": "Ag", "relative_intensity": null, "raman_active": true, "kinetic_energy": "S 77%"}, {"frequency_cm-1": 226, "symmetry": "Bu (⊥ b)", "relative_intensity": 90, "raman_active": false, "kinetic_energy": "Sn 65%, Te 32%"}, {"frequency_cm-1": 228, "symmetry": "Ag", "relative_intensity": null, "raman_active": true, "kinetic_energy": "S 60%, Sn 26%"}, {"frequency_cm-1": 228, "symmetry": "Ag", "relative_intensity": null, "raman_active": true, "kinetic_energy": "Sn 43%, S 35%, Te 21%"}, {"frequency_cm-1": 235, "symmetry": "Bu (⊥ b)", "relative_intensity": 88, "raman_active": false, "kinetic_energy": "S 85%"}, {"frequency_cm-1": 320, "symmetry": "Au (∥ b)", "relative_intensity": 100, "raman_active": false, "kinetic_energy": "S 81%, Sn 19%", "motion": "stretches Sn–S"}, {"frequency_cm-1": 322, "symmetry": "Bg", "relative_intensity": null, "raman_active": true, "kinetic_energy": "S 80%, Sn 19%", "motion": "stretches Sn–S"}, {"frequency_cm-1": 353, "symmetry": "Ag", "relative_intensity": null, "raman_active": true, "kinetic_energy": "S 86%", "motion": "stretches Sn–S"}, {"frequency_cm-1": 355, "symmetry": "Bu (⊥ b)", "relative_intensity": 32, "raman_active": false, "kinetic_energy": "S 87%", "motion": "stretches Sn–S"}]}}, "ground_state": {"method": "r²SCAN+rVV10", "program": "dft", "energy_above_hull_meV_per_atom": 85, "magnetic_order": "none"}, "notes_on_the_results": {"notes": ["The second strongest line, at 184 cm⁻¹, is 97% as strong as the strongest, so a small error could make them change places. No line or strength counts as a value, since the structure is unstable.", "The Born charges, as means over directions and each element's atoms, are 2.65 for Sr, 2.71 for Sn, −1.88 for Te and −2.11 for S. A line's dipole needn't follow from the mean Born charges, since their principal values run from 2.06 to 3.32 for Sr, from 2.28 to 3.30 for Sn and from −3.06 to −1.27 for Te.", "An imaginary frequency means that in r²SCAN+rVV10 the crystal would distort along that vibration. Moving the atoms along the vibration at 20i cm⁻¹ would lower the space group to P2_1.", "The remaining notes are on the crystal's structure and ground state.", "The crystal's relaxation moved far from the starting structure."]}, "run_times": {"this_property": ["r²SCAN+rVV10 finite-difference Γ-point phonons with their ground state, 2 runs (14 atoms): 1.9 min (60 k-points) and 5.0 min (210 k-points) on 16 vCPUs (AMD EPYC).", "r²SCAN DFPT permittivity and Born charges with their ground state (14 atoms, 60 k-points, 252-point k-mesh for the density and further k-points of its own for the field's response): 3.2 min on 16 vCPUs (AMD EPYC).", "Together these used 2.7 vCPU-hours."]}}